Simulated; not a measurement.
{"interface": "coincidence interface of NiAl(110) with Al-terminated α-Al2O3(0001)", "series": ["Clean interfaces of NiAl(110) with liners and caps", "Clean interfaces of conductors with Al-terminated α-Al2O3(0001)"], "method": "Plane-wave PAW r²SCAN, at 0 K, with a smooth cutoff centred on 540 eV. The cell is a slab of 216 atoms and 93 Å², with one interface, a dipole correction and 10 Å of vacuum (13 Å in its single points). Its outer faces are bare and free, since a second interface, or a face of the oxide that is held as cut, trades charge with the first across so thin an oxide. The wire, NiAl, has its own lattice, and its partner is strained to fit. All atoms were relaxed with 3×2 k-points in the plane and 0.25 eV of Gaussian smearing. The works are from single points with 5×4 k-points and 0.2 eV, extrapolated to no smearing, each with a search for lower electronic states, magnetic ones included. A parted cell has 13 Å of vacuum at its cut and 10 Å between its outer faces, and was shaken and relaxed, with one atom of each slab held. No reconstruction of a bare face was searched for. r²SCAN+rVV10, PBEsol and RPBE are single points on those structures, scaled to their own volumes of NiAl.", "search": "The learned potentials PET-MAD-XS and PET-MAD proposed forms of a slab, in six independent searches. They made 416 relaxations and 544 short anneals, over translations of one crystal and over the number of NiAl formula units at the interface. DFT's low forms then had 40 anneals of 20 or 40 ps on another learned potential. Those forms include 6 from our other searches of this interface, which had the oxide's back face held as cut, or a thicker oxide. The orientation and the partner's termination were chosen, and not searched. The interface was kept sharp, so mixing and reaction weren't tried. The wire's termination was chosen too, and it kept its formula, though a real interface may be richer in one of its elements. r²SCAN relaxed 33 of the forms. The lowest (on the finer mesh, where several were close), or a more symmetric one within 0.03 eV of it, was given the wire's other layers, shaken and relaxed again. So were 3 rivals, and the choice was made again among those. Exchanges of the wire's unlike atoms, as the potential proposed, then gave nothing over 0.05 eV lower.", "known_errors": "The wire's thickness wasn't tested. A real liner is often amorphous, off its formula or mixed with the wire, and a small cell has no widely spaced misfit dislocations.", "lab_check": "This sort missed its lab check, of works of adhesion. Differences between pairs were off by 1.35 J/m², or 143% of their measured size. Ours was the weakest of the one to three interfaces that we calculated for a pair. Those are at 0 K, and their bare faces can be far more reactive than real ones, while most measurements were made hot.", "doubts": ["The partner is strained by up to 3.7%, which a thick film wouldn't be.", "Some of these results are doubtful; see the notes after them."], "works": {"about": "The work of adhesion parts the two materials, and leaves a perfect face of NiAl, for which any atoms come from or go to its bulk. Where the interface had moved the partner's atoms far, its face was also relaxed as cut, and the lower one counts. The work of separation leaves each face with the atoms that it had at the interface, in the nearest minimum, which needn't be their lowest. The last work parts the wire itself, and leaves its 20 nearest atoms in the cell on the partner, in the nearest minimum. The cut just behind its first, partial layer wasn't tried, and may be weaker.", "work_of_adhesion_J_m2": {"r²SCAN": 1.97, "r²SCAN+rVV10": 2.37, "PBEsol": 2.06, "RPBE": 1.35}, "work_of_separation_J_m2": {"r²SCAN": 2.88, "r²SCAN+rVV10": 3.27, "PBEsol": 2.91, "RPBE": 2.14}, "work_of_parting_within_the_wire_J_m2": {"r²SCAN": 3.44, "r²SCAN+rVV10": 3.85, "PBEsol": 3.56, "RPBE": 2.77}, "weaker_cut_by_the_works_of_separation_and_of_parting": {"between the materials": ["r²SCAN", "r²SCAN+rVV10", "PBEsol", "RPBE"]}}, "r²SCAN": {"surface_cells_of_wire_and_partner": [8, 5], "angle_between_their_shortest_lattice_vectors_deg": 0.0, "wire_strain_percent": 0, "partner_principal_strains_percent": [-1.8, -3.7], "wire_thickness_A": 14.3, "partner_thickness_A": 7.9, "wire_atoms_in_a_full_layer": 16, "wire_atoms_added_at_the_interface": 4, "wires_outer_layers": [{"atoms": 4, "spacing_from_the_partners_first_layer_A": 0.33}, {"atoms": 16, "spacing_from_the_partners_first_layer_A": 2.26}], "pairs_across_the_interface": {"Al-Al": {"shortest_A": 2.59, "within_2.9_A": {"pairs_per_nm2": 15.1, "mean_A": 2.75}}, "Al-O": {"shortest_A": 1.72, "within_2.24_A": {"pairs_per_nm2": 11.9, "mean_A": 1.89}}, "Ni-Al": {"shortest_A": 2.37, "within_2.94_A": {"pairs_per_nm2": 10.8, "mean_A": 2.58}}, "Ni-O": {"shortest_A": 3.18}}, "thicknesses": "They're between each material's outermost atoms.", "layers": {"the wire's first layer": {"Al": {"atoms": 4, "bader_charge_e": 2.19, "range_of_heights_A": 0.12}}, "the wire's second layer": {"Al": {"atoms": 6, "bader_charge_e": 1.69, "range_of_heights_A": 0.2}, "Ni": {"atoms": 10, "bader_charge_e": -1.75, "range_of_heights_A": 0.33}}, "the partner's first layer": {"Al": {"atoms": 5, "bader_charge_e": 2.25, "range_of_heights_A": 0.36}}, "the wire's middle": {"Al": {"atoms": 8, "bader_charge_e": 1.93}, "Ni": {"atoms": 8, "bader_charge_e": -1.96}}, "the partner's middle": {"Al": {"atoms": 10, "bader_charge_e": 2.6}, "O": {"atoms": 30, "bader_charge_e": -1.73}}}, "work_functions_of_the_bare_faces_eV": {"wire": 4.84}, "with_more_or_fewer_of_the_wires_atoms": {"about": "These are on the relaxations' mesh, with atoms taken from or given to bulk NiAl. The search's slabs have only about 8 Å of the wire, with a free face, and could slide and rebuild.", "lowest_slab_found_by_atoms_added_eV": {"0": 2.81, "+2": 0.8, "+4": 0.0, "+6": 2.94}, "the_likeliest_of_those_with_the_whole_wire_eV": {"+2": 0.84, "+4": 0.0}}}, "structure": {"about": "The slab's repeat, relaxed in r²SCAN, in Å. The interface is at z = 16.08, with the wire below it, and x is the wire's [001].", "cell": [[0.0, -8.099, 0.0], [11.454, 4.05, 0.0], [0.0, 0.0, 32.167]], "atoms": ["Al 6.540 -5.307 2.511", "Al 9.404 -1.257 2.513", "Al 9.406 2.793 2.515", "Al 6.539 -1.256 2.516", "Al 3.675 -5.307 2.517", "Al 0.813 -5.307 2.518", "Al 3.677 -1.257 2.519", "Al 0.815 -1.258 2.519", "Ni 7.972 -3.281 2.703", "Ni 5.109 -3.281 2.704", "Ni 7.973 0.768 2.704", "Ni 10.834 0.768 2.704", "Ni 5.108 0.769 2.705", "Ni 10.838 -3.282 2.705", "Ni 2.245 -3.283 2.706", "Ni 2.245 0.767 2.708", "Al 9.405 -3.284 4.613", "Al 6.541 -3.283 4.614", "Al 6.540 0.765 4.614", "Al 9.404 0.766 4.615", "Al 3.677 -3.283 4.616", "Al 0.813 -3.284 4.617", "Al 3.677 0.766 4.619", "Al 0.813 -7.333 4.619", "Ni 5.109 -5.307 4.636", "Ni 7.972 2.791 4.638", "Ni 10.835 -1.258 4.642", "Ni 7.973 -1.259 4.644", "Ni 2.244 -5.308 4.646", "Ni 10.838 2.791 4.646", "Ni 2.245 -1.258 4.649", "Ni 5.107 -1.259 4.650", "Ni 7.973 -3.292 6.631", "Ni 5.110 -3.293 6.634", "Ni 7.973 0.758 6.634", "Ni 5.110 0.758 6.637", "Ni 10.834 0.759 6.638", "Ni 10.834 -3.291 6.639", "Ni 2.245 -3.288 6.640", "Ni 2.246 0.763 6.644", "Al 6.542 -5.315 6.646", "Al 3.677 -5.314 6.650", "Al 9.406 2.785 6.650", "Al 0.811 -5.313 6.654", "Al 9.402 -1.264 6.655", "Al 6.540 -1.265 6.657", "Al 0.813 -1.263 6.661", "Al 3.680 -1.264 6.663", "Ni 7.977 2.788 8.656", "Ni 5.112 -5.311 8.657", "Ni 10.832 -1.262 8.670", "Al 3.680 -3.287 8.675", "Ni 2.243 -5.319 8.676", "Ni 7.967 -1.261 8.676", "Al 6.550 -3.286 8.677", "Al 9.397 -3.285 8.677", "Al 6.546 0.763 8.678", "Al 0.810 -3.287 8.678", "Al 3.688 0.760 8.681", "Ni 2.246 -1.263 8.682", "Al 0.805 -7.340 8.682", "Al 9.393 0.762 8.683", "Ni 10.825 2.785 8.685", "Ni 5.120 -1.267 8.697", "Al 6.558 -5.300 10.668", "Al 3.676 -5.311 10.688", "Al 9.392 -1.252 10.692", "Ni 2.248 0.764 10.693", "Ni 2.246 -3.284 10.698", "Ni 5.123 -3.269 10.699", "Al 0.809 -5.311 10.700", "Al 9.389 2.793 10.704", "Ni 10.823 0.779 10.704", "Al 3.694 -1.259 10.705", "Al 0.804 -1.260 10.705", "Ni 10.804 -3.281 10.716", "Ni 5.142 0.779 10.722", "Al 6.546 -1.254 10.724", "Ni 7.983 -3.269 10.735", "Ni 7.951 0.773 10.744", "Ni 5.137 -5.312 12.614", "Ni 10.821 -1.266 12.670", "Ni 2.268 -1.266 12.695", "Ni 7.979 2.783 12.695", "Al 0.775 -7.354 12.702", "Al 3.723 0.723 12.715", "Al 3.680 -3.314 12.719", "Ni 7.946 -1.265 12.719", "Al 0.820 -3.310 12.723", "Ni 10.774 2.768 12.726", "Ni 2.247 -5.337 12.736", "Al 9.405 0.713 12.746", "Al 6.535 -3.338 12.758", "Ni 5.147 -1.292 12.759", "Al 9.396 -3.247 12.834", "Al 6.527 0.799 12.873", "Al 0.820 -1.292 14.613", "Al 3.853 -5.457 14.625", "Ni 2.232 0.741 14.632", "Al 0.669 -5.390 14.711", "Al 3.660 -1.364 14.735", "Ni 5.085 -3.379 14.749", "Ni 10.844 0.740 14.768", "Ni 9.421 -1.298 14.775", "Ni 6.513 -5.386 14.778", "Ni 8.086 0.675 14.778", "Al 9.284 2.729 14.784", "Ni 7.887 -3.386 14.788", "Al 6.646 -1.339 14.813", "Ni 2.281 -3.425 14.821", "Ni 10.837 -3.453 14.882", "Ni 5.093 0.514 14.966", "Al 9.214 -2.684 16.644", "Al 0.859 -2.994 16.661", "Al 6.830 1.358 16.669", "Al 2.352 -6.630 16.763", "Al 3.650 -3.821 16.842", "Al 6.783 -3.991 16.958", "Al 9.316 0.085 16.995", "Al 0.009 -0.040 17.094", "Al 4.645 -0.124 17.207", "O 3.149 -5.422 17.814", "O 0.801 -1.481 17.830", "O 7.554 2.642 17.900", "O 5.230 -4.010 17.903", "O 7.634 0.116 17.905", "O 7.758 -2.707 17.910", "O 9.892 -1.451 17.921", "O 0.914 -6.744 17.942", "O 9.891 -3.947 17.966", "O 3.020 0.140 17.970", "O 9.996 1.390 18.001", "O 3.170 -2.615 18.011", "O 5.478 1.317 18.019", "O 5.385 -1.437 18.047", "O 0.681 -3.987 18.056", "Al 9.142 2.707 18.815", "Al 6.943 -1.331 18.822", "Al 0.016 -5.393 18.840", "Al 2.309 -1.354 18.864", "Al 4.623 -5.416 18.890", "Al 4.614 -2.661 19.200", "Al 11.408 1.305 19.236", "Al 9.175 -2.717 19.287", "Al 6.891 1.331 19.302", "Al 2.296 -6.774 19.352", "O 10.595 2.704 20.137", "O 3.900 -4.150 20.140", "O 8.461 -4.160 20.140", "O 8.317 -1.353 20.141", "O 1.576 -0.115 20.141", "O 10.772 -2.610 20.142", "O 6.194 -2.613 20.153", "O 1.445 -5.411 20.157", "O 1.565 -2.581 20.161", "O 3.891 -6.648 20.165", "O 6.021 -5.405 20.168", "O 8.460 1.454 20.172", "O 3.721 -1.332 20.174", "O 10.745 -0.129 20.180", "O 6.205 -0.101 20.186", "Al 2.302 -4.024 20.998", "Al 6.879 -4.041 21.035", "Al 11.450 4.040 21.038", "Al 9.168 0.003 21.042", "Al 4.604 -0.002 21.049", "Al 9.178 2.682 21.458", "Al 6.883 -1.373 21.461", "Al 0.013 -5.411 21.471", "Al 2.306 -1.369 21.472", "Al 4.595 -5.398 21.485", "O 0.870 -4.053 22.354", "O 10.028 -4.056 22.354", "O 3.025 -2.798 22.355", "O 0.730 -6.849 22.355", "O 7.608 -2.797 22.360", "O 9.892 1.253 22.362", "O 3.155 -0.001 22.363", "O 7.743 -0.014 22.365", "O 5.310 1.257 22.366", "O 5.452 -4.050 22.368", "O 3.016 -5.322 22.368", "O 0.725 -1.268 22.372", "O 7.601 -5.320 22.372", "O 9.889 -1.280 22.377", "O 5.310 -1.270 22.378", "Al 0.009 -2.706 23.374", "Al 2.299 -6.752 23.380", "Al 6.882 1.345 23.380", "Al 4.590 -2.702 23.382", "Al 9.172 -2.705 23.383", "Al 2.296 -4.064 23.611", "Al 0.007 -0.014 23.624", "Al 6.880 -4.063 23.628", "Al 9.169 -0.017 23.629", "Al 4.585 -0.011 23.633", "O 1.455 -2.790 24.540", "O 1.646 -5.444 24.544", "O 10.619 -2.790 24.547", "O 10.811 2.653 24.547", "O 8.326 1.259 24.549", "O 3.806 -3.940 24.551", "O 6.036 -2.788 24.551", "O 6.228 -5.445 24.552", "O 3.743 1.264 24.553", "O 3.935 -1.395 24.553", "O 10.682 0.109 24.555", "O 8.392 -3.942 24.556", "O 1.518 0.110 24.556", "O 8.521 -1.398 24.557", "O 6.099 0.111 24.558", "Al 9.158 2.688 24.771", "Al 11.448 -1.359 24.774", "Al 6.866 -1.357 24.775", "Al 2.282 -1.360 24.776", "Al 4.575 -5.405 24.779"]}, "notes_on_the_results": {"doubts": ["The searches didn't all end on one form, so a lower one may have been missed.", "Atoms of the wire have joined the partner's first layer, which is of their element, and so changed its termination. The work of separation splits that layer arbitrarily."]}, "run_times": ["r²SCAN relaxation of a bulk crystal, in the DFT code, 2 runs (2 to 30 atoms): 7 to 17 s each on 8 vCPUs (AMD EPYC).", "search for the interface's forms with the learned potentials PET-MAD-XS and PET-MAD, 6 runs (164 atoms): 1,594 to 3,363 s each on 16 vCPUs (AMD EPYC, Intel Xeon).", "r²SCAN relaxation, in the DFT code, 31 runs (164 to 216 atoms): 62 to 557 s each on 32 vCPUs (AMD EPYC, Intel Xeon).", "r²SCAN relaxation, in the DFT code, 14 runs (164 to 216 atoms): 12 to 25 s each on one H100.", "anneals by molecular dynamics, and relaxations with a learned potential, and not DFT, 6 runs (166 to 168 atoms): 228 to 1,081 s each on one shared H100.", "r²SCAN single point, in the DFT code, 9 runs (168 to 216 atoms): 11 to 106 s each on one H100.", "search for rearranged first layers with the learned potential PET-MAD (216 atoms): 526 s on 16 vCPUs (AMD EPYC).", "search for exchanges of unlike atoms with the learned potential PET-MAD (216 atoms): 229 s on 16 vCPUs (Intel Xeon).", "r²SCAN+rVV10 relaxation of a bulk crystal, in the DFT code (2 atoms): 12 s on 8 vCPUs (AMD EPYC).", "r²SCAN+rVV10 single point, in the DFT code (216 atoms): 80 s on one H100.", "PBEsol relaxation of a bulk crystal, in the DFT code (2 atoms): 9 s on 8 vCPUs (AMD EPYC).", "PBEsol single point, in the DFT code, 4 runs (212 to 216 atoms): 650 to 2,099 s each on 32 vCPUs (Intel Xeon).", "RPBE relaxation of a bulk crystal, in the DFT code (2 atoms): 15 s on 8 vCPUs (AMD EPYC).", "RPBE single point, in the DFT code, 5 runs (212 to 216 atoms): 597 to 3,111 s each on 32 vCPUs (AMD EPYC, Intel Xeon).", "r²SCAN single point, in the DFT code, 3 runs (212 to 216 atoms): 1,871 to 2,437 s each on 32 vCPUs (Intel Xeon).", "r²SCAN+rVV10 single point, in the DFT code, 4 runs (212 to 216 atoms): 1,618 to 3,704 s each on 32 vCPUs (AMD EPYC, Intel Xeon).", "PBEsol single point, in the DFT code, in which at least one calculation stopped for want of memory: 807 s on 32 vCPUs (Intel Xeon).", "PBEsol single point, in the DFT code (216 atoms): 819 s on 60 vCPUs (Intel Xeon)."]}